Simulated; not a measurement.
{"property": "binding of a point defect to a dislocation", "host": "Au", "host_structure": "fcc", "dislocation": "1/2⟨110⟩ 60° dislocation", "burgers_vector": "1/2⟨110⟩, 2.89 Å long", "line": "⟨110⟩", "glide_plane": "{111}", "defect": "W in place of Au", "series": ["Substitutes for Au, and its vacancy, at the 1/2⟨110⟩ 60° dislocation in Au, by defect", "W in place of Au at the dislocations of Au, by dislocation", "Substitutional W at the 1/2⟨110⟩ 60° dislocation in fcc elements, by host"], "definition": "The defect's energy in the perfect crystal less that at its best place found at the core, each over the same cell without it, so that a positive value means attraction. The defect is defined by the atoms added and removed, and may take any shape.", "cell": "A periodic cell of 630 atoms, 8.7 Å long along the line, has two straight dislocations of opposite sign. Each lies 22 Å from the nearest other, and the cell was strained to cancel its mean normal stresses across the line, which leaves shear stresses of up to 0.6 GPa. Like dislocations repeat every 44 Å on a glide plane, which makes a split or spread core narrower than a lone one. One dislocation takes the defect.", "method": "Plane-wave PAW DFT in our DFT code, at 0 K, with no vibrations or spin–orbit coupling. Every run has a cutoff of 330 eV (the middle of its fade, and below the program's default for many elements), with our DFT code's larger frozen core for Au, and Gaussian smearing of 0.25 eV. PBEsol relaxed the structures, at its own lattice. The values in r²SCAN and RPBE are single points on those, scaled to each one's own volume. Each supercell's energy follows our DFT code's search for lower electronic states, magnetic ones included. The reference is a perfect supercell of 243 atoms with the same length along the line. Forces are under 0.02 eV/Å, with the atoms over 12 Å across the line from the defect held, on a 1×1×2 k-mesh that is shifted by a quarter step. Half-shifted meshes of 2×2×7 and 3×3×7 in the two cells, run from the same moments with no new search, change PBEsol's binding by -0.02 eV, which is added to each method's value. They also decide between places within 0.08 eV.", "search": "At the core the learned potential PET-MAD made 41 relaxations, from unlike sites and from random leaps. DFT relaxed 6 structures: the lowest of those and some sites picked for their strain or bonding. The perfect crystal was searched likewise, with 1 in DFT.", "known_errors": "This kind of calculation narrowly missed its check against measurements. r²SCAN gave 9 of 13 bindings within a factor of 1.5 (median error 18%), while H in Al, N in Fe, O in Ta and Ag in Al were 36 to 70% too weak. Differences between like cases had 13 of 16 signs right, but a median error of 53%, where 50% was allowed. That covers only the hosts Al, Fe, Ni, Cu, Ag, Ta and W. In a test with embedded-atom potentials, this cell bound a vacancy 15% more strongly in Al and 26% more strongly in Cu than a cell over twice as wide. In 5 DFT repeats, a line at least half as long again changed the binding by 0.015 eV (3%) on average. In 11 random cases, a search twice as wide and from another seed changed none by over 0.03 eV (3%). On nine bindings in Al, Cu, Mo and W, eight of them in smaller cells, r²SCAN in VASP differed by 0.012 eV (2%) on average, and by at most 0.035 eV (9%). On 27 in Al, Nb and Ta it differed by 0.029 eV (4%) on average, and most for Fe, whose moments differed too: by 0.12 eV (14%) in Ta, and by 0.23 eV in Nb, where our DFT code found no binding. In 58 tests of r²SCAN, PBEsol and RPBE on small cells, these settings gave forces within 0.5% of those at 600 eV with the default cores.", "doubts": ["Some of these results are doubtful; see the notes after them."], "binding_energy_eV": {"PBEsol": -0.02, "r²SCAN": -0.02, "RPBE": -0.01}, "agreement": "At least one is within 0.03 eV of zero, so the sign is unsure. They span 0.01 eV, or 60% of their mean size.", "by_place": {"about": "PBEsol's binding at each unlike place that it relaxed, on the relaxations' mesh, plus the finer meshes' change of the best place's binding. So the other rows can be 0.1 eV off.", "columns": ["x from the core's middle (Å)", "y", "the clean site's volume (% over the crystal's)", "nearest atoms", "binding (eV)"], "rows": [[-5.8, -0.3, -1.2, "11 Au at 2.73–2.88 Å", -0.02], [3.7, -0.2, -0.5, "12 Au at 2.72–2.97 Å", 0.01], [-15.5, 0.1, -0.1, "12 Au at 2.80–2.89 Å", 0.0, "between the dislocations"], [1.3, -0.2, -0.9, "12 Au at 2.74–2.97 Å", 0.0], [-3.5, -0.4, -1.3, "11 Au at 2.73–2.88 Å", -0.03], [-3.2, 2.1, 4.7, "12 Au at 2.77–3.16 Å", -0.24]]}, "structures_in_PBEsol": {"about": "Of the main states. Atoms are given in Å from the guest, with z along the line, and at the core y normal to {111}. The crystal's nearest neighbours are 2.89 Å apart. A Löwdin charge depends on its basis, and suits only a comparison of the two places.", "clean_core": {"atoms_unlike_the_crystal's_by_common_neighbour_analysis_in_2.89_ang_of_line": {"hcp": 7, "other": 5}}, "at_the_core": {"ang_from_the_core's_middle": 5.8, "side": "the extra half-plane's (compressed)", "clean_site's_Voronoi_volume_percent_over_the_crystal's": -1.2, "nearest_atoms": "11 Au at 2.73–2.88 Å", "ang_off_its_site": 0.05, "host_atoms_that_moved_over_0.3_bonds": 0, "Lowdin_charge_e": -0.2, "moment_added_to_the_cell_muB": 0.0, "atoms": ["W 0.00 0.00 0.00", "Au 2.34 -0.01 1.40", "Au 2.33 0.00 -1.44", "Au -2.37 0.16 -1.39", "Au -0.18 2.38 -1.39", "Au -2.37 0.15 1.45", "Au -0.17 2.38 1.44", "Au 0.67 -2.38 1.37", "Au -1.73 -2.25 -0.03", "Au -0.02 0.02 -2.85", "Au -0.01 0.01 2.85", "Au 0.66 -2.37 -1.49", "Au 2.48 2.42 0.01", "Au -2.83 2.56 0.08", "Au 3.12 -2.46 -0.11", "Au -1.78 -2.34 2.87", "Au -1.77 -2.34 -2.93"]}, "in_the_perfect_crystal": {"nearest_atoms": "12 Au at 2.84–2.85 Å", "ang_off_its_site": 0.0, "host_atoms_that_moved_over_0.3_bonds": 0, "Lowdin_charge_e": -0.2, "moment_added_to_the_cell_muB": 0.0, "atoms": ["W 0.00 0.00 0.00", "Au -2.45 0.00 1.42", "Au 0.82 -2.32 -1.42", "Au -0.82 2.32 1.42", "Au 0.81 -2.32 1.42", "Au 2.46 0.00 -1.42", "Au 2.46 0.00 1.42", "Au -2.46 0.01 -1.42", "Au -1.64 -2.32 0.00", "Au 1.64 2.32 0.00", "Au -0.81 2.32 -1.42", "Au -0.01 0.00 -2.85", "Au 0.01 0.00 2.85", "Au -1.68 -2.37 -2.90", "Au 1.68 2.38 2.91", "Au 3.36 -2.38 0.00", "Au -1.68 -2.37 2.91", "Au 1.68 2.38 -2.91", "Au -3.36 2.38 0.00"]}}, "notes_on_the_results": {"doubts": ["The defect's moment in the perfect crystal is 1.7 μB in r²SCAN, but its structure was relaxed with 0.0.", "The defect is hardly bound or is repelled, so the value is only that of the best place tried, 6 Å from the core's middle, and would tend to zero farther out."]}, "run_times": ["PBEsol relaxation of the host alone in the dipole's cell, with a search for lower electronic states, in our DFT code (630 atoms): 240 s on one H200.", "a search of a defect's sites and shapes, with the learned potential PET-MAD, 2 runs (243 to 630 atoms): 134 to 173 s each on 16 vCPUs (AMD EPYC, Intel Xeon).", "PBEsol relaxation of the defect in the dipole's cell, with a search for lower electronic states, in our DFT code, 6 runs (630 atoms): 194 to 269 s each on one H100.", "PBEsol single point of the host alone in the dipole's cell, on a finer mesh, in our DFT code (630 atoms): 78 s on one H200.", "PBEsol single point of the defect in the dipole's cell, on a finer mesh, in our DFT code, 3 runs (630 atoms): 119 to 139 s each on one H100.", "r²SCAN single point of the defect in the dipole's cell, with a search for lower electronic states, in our DFT code (630 atoms): 339 s on one H100.", "r²SCAN single point of the host alone in the dipole's cell, with a search for lower electronic states, in our DFT code (630 atoms): 214 s on one H100.", "RPBE single point of the defect in the dipole's cell, with a search for lower electronic states, in our DFT code (630 atoms): 216 s on one H100.", "RPBE single point of the host alone in the dipole's cell, with a search for lower electronic states, in our DFT code (630 atoms): 135 s on one H100.", "PBEsol relaxation of the host alone in the perfect supercell, with a search for lower electronic states, in our DFT code (243 atoms): 644 s on 16 vCPUs (AMD EPYC).", "PBEsol relaxation of the defect in the perfect supercell, with a search for lower electronic states, in our DFT code (243 atoms): 31 s on one H100.", "PBEsol single point of the host alone in the perfect supercell, on a finer mesh, in our DFT code (243 atoms): 26 s on one H100.", "PBEsol single point of the defect in the perfect supercell, on a finer mesh, in our DFT code (243 atoms): 31 s on one H100.", "r²SCAN single point of the defect in the perfect supercell, with a search for lower electronic states, in our DFT code (243 atoms): 44 s on one H100.", "r²SCAN single point of the host alone in the perfect supercell, with a search for lower electronic states, in our DFT code (243 atoms): 846 s on 16 vCPUs (AMD EPYC).", "RPBE single point of the defect in the perfect supercell, with a search for lower electronic states, in our DFT code (243 atoms): 37 s on one H100.", "RPBE single point of the host alone in the perfect supercell, with a search for lower electronic states, in our DFT code (243 atoms): 603 s on 16 vCPUs (AMD EPYC)."]}